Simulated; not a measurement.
{"series": "Local modes of Al_Ti–H_i(0) across hosts", "what_changes": "the host", "about": "These values are gathered from the members' own records, and the series may have further members that aren't given here. A pair of members is compared in the methods that have both. The methods disagree on it if two put it in opposite orders, each by more than any stated margin, and it's otherwise too close to tell if one is within that margin. Signs are counted likewise. A percentage is null where the mean size is within the margin. Agreement between methods doesn't show that they're right.", "quantities": [{"quantity": "the harmonic wavenumber of the highest local vibrational mode of the defect's light atoms and their neighbours, in cm⁻¹", "methods_and_checks": ["Plane-wave PAW DFT in VASP, by finite displacements, in cells of 64 to 224 sites. Each method relaxes the defect itself, on one fixed lattice. A mode counts as local only outside the host's phonon bands, so a defect with none may still vibrate faster than one whose mode lies in a gap between them. Another method's value is for the mode that is highest in r²SCAN, though it may not be that method's own highest. It's r²SCAN's value times their ratio, which may be from a smaller cell or fewer k-points. A small v is a vacancy. For modes of H, r²SCAN passed a check against 43 measured lines, mostly stretches, in Si, Ge, III–V and II–VI compounds and oxides. Taking the anharmonic fundamental where one is given, it was 3.3% off on average and 12% at worst, and its changes between defects in one host were 15% off, with the right sign in all 61 that were over 3%. Ten of those stretches have only a harmonic value, which was 5% too high on average. With the same anharmonic shifts, HSE06 was about 4% off (mostly too high), PBEsol 6% (mostly too low) and RPBE 3%."], "members": [{"member": "anatase TiO₂", "note": "In r²SCAN it lies 304% above the host's phonon bands. The light atom with the largest share is H (94%), which is nearest to O at 0.98 Å.", "r²SCAN": 3578.0, "HSE06": 3643.0, "PBEsol": 3416.0, "RPBE": 3521.0}, {"member": "rutile TiO₂", "note": "In r²SCAN it lies 325% above the host's phonon bands. The light atom with the largest share is H (94%), which is nearest to O at 0.98 Å and Ti at 2.38 Å.", "r²SCAN": 3552.0, "PBEsol": 3356.0, "RPBE": 3469.0}, {"member": "tetragonal SrTiO₃", "note": "In r²SCAN it lies 329% above the host's phonon bands. The light atom with the largest share is H (94%), which is nearest to O at 0.97 Å and Ti at 2.22 Å.", "r²SCAN": 3593.0, "HSE06": 3679.0, "PBEsol": 3304.0, "RPBE": 3459.0}], "agreement": {"margin": 10.0, "all methods": {"on_each_member's_sign": {"agree": 3, "disagree": 0}, "on_each_pair's_order": {"agree": 1, "disagree": 2}}, "PBEsol against r²SCAN": {"on_each_member's_sign": {"agree": 3, "disagree": 0}, "on_each_pair's_order": {"agree": 1, "disagree": 2}, "mean_difference": -216.0, "mean_absolute_difference_as_percent_of_the_mean_size": 6.0, "mean_absolute_difference_in_changes_between_members_as_percent_of_their_mean_size": 309.8}, "RPBE against r²SCAN": {"on_each_member's_sign": {"agree": 3, "disagree": 0}, "on_each_pair's_order": {"agree": 1, "disagree": 1, "too_close_to_tell": 1}, "mean_difference": -91.3, "mean_absolute_difference_as_percent_of_the_mean_size": 2.6, "mean_absolute_difference_in_changes_between_members_as_percent_of_their_mean_size": 187.8}, "HSE06 against r²SCAN": {"on_each_member's_sign": {"agree": 2, "disagree": 0}, "on_each_pair's_order": {"agree": 1, "disagree": 0}, "mean_difference": 75.5, "mean_absolute_difference_as_percent_of_the_mean_size": 2.1, "mean_absolute_difference_in_changes_between_members_as_percent_of_their_mean_size": 140.0}}}]}